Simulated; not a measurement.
{"formula": "Li3CmAs2", "space_group": "P-3m1", "property": "band gap", "method": {"name": "HSE06, without phonons or spin–orbit coupling", "program": "dft"}, "notes": ["The run keeps the crystal's symmetry, so it could miss a gap that needs orbitals or charges to order.", "HSE06 exaggerates a metal's splitting of the spins, and can make a half-metal of one that really has no such gap, or no moments.", "The remaining notes are on the crystal's structure and ground state.", "Nearly all the compounds of Cm from which the hull is built are copies of like elements' compounds, so a missing competing phase is likelier than usual.", "r²SCAN can choose the wrong magnetic order in a metal."], "caution": "Some of these results are doubtful; see the notes after them.", "structure": {"cell": {"a": 4.264, "c": 6.875}, "sites": [["Li", "1a", 0, 0, 0], ["Li", "2d", "1/3", "2/3", 0.1441], ["Cm", "1b", 0, 0, 0.5], ["As", "2d", "1/3", "2/3", 0.7544]], "relaxed_in": "r²SCAN", "starting_structure": "a guess, made by putting other elements into another crystal's structure, with its cell estimated from like compounds, by learned potentials and a fit to DFT's volumes"}, "values": {"band_gap_eV": 0.0, "gap_of_one_spin_eV": 1.51}, "ground_state": {"method": "r²SCAN", "program": "dft", "energy_above_hull_meV_per_atom": 0, "band_gap_eV": 0.0, "band_gap_with_spin_orbit_eV": 0.0, "magnetic_order": "ferromagnetic", "kind_of_order_is_decided_in_this_method": false}, "notes_on_the_results": {"notes": ["The bands touch, cross or nearly do, so any gap is under 0.05 eV.", "The band edges aren't followed once the gap has closed, so how far the bands overlap or have crossed is unknown.", "It is a half-metal in HSE06: the minority spin has a gap of 1.51 eV, with the Fermi level about 0.9 eV above the gap's lower edge.", "In r²SCAN it is a half-metal too.", "The remaining notes are on the crystal's structure and ground state.", "The magnetic order is undecided, since the lowest states are too close to rank with confidence.", "The gap depends on the order: in r²SCAN and on the same k-points, another state, with opposed spins and no net moment, has a gap of 0.49 eV.", "The ground state's bands, in r²SCAN, touch or overlap only slightly, and that functional can close a real gap."], "on_the_method": {"known_error": "In our tests HSE06 and r²SCAN disagreed on which magnets are half-metals, as on Co₂MnSi and Co₂FeSi, and we have no test of one spin's gap against measurement."}}, "run_times": {"this_property": ["HSE06 single point with band energies, 2 runs (6 atoms, 196 k-points, bands at 4 k-points, spin-polarised): 65 to 68 s each on 16 vCPUs.", "PBEsol+U single point, 3 runs (6 atoms, 36 k-points, spin-polarised): 6 to 7 s each on 4 vCPUs (Intel Xeon), summing to 19 s.", "PBEsol+U search for the lowest filling of the orbitals (6 atoms, 36 k-points, spin-polarised, light settings): 6 s on 4 vCPUs (Intel Xeon).", "Together these used 37 vCPU-minutes."]}}